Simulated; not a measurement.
{"formula": "MgIrGa5", "space_group": "P4/mmm", "property": "plasma frequency and Fermi velocity", "method": {"name": "r²SCAN", "program": "The DFT code and BoltzTraP2 26.3.1", "known_error": "In our tests on 28 metals, its plasma frequencies missed the measured ones by 13% in the median and were mostly too high, most of all in the magnets Fe and FeSn, at 1.7 and 2.6 times the measured."}, "notes": ["BoltzTraP2 interpolated the bands from 396 irreducible k-points. The sums over the Fermi surface are at 300 K, without spin–orbit coupling. The plasma frequency is Drude's, unscreened. All electrons are taken to have one mean free path λ, which isn't calculated. Correlations that make electrons heavier are left out."], "caution": "The crystal's structure or ground state is in some doubt; see the notes after the results.", "values": {"plasma_frequency_eV": 5.05, "rms_fermi_velocity_1e5_m_per_s": 7.92, "resistivity_times_mean_free_path_1e-16_ohm_m2": 16.8, "lowest_plasma_frequency_eV": 4.41, "highest_plasma_frequency_eV": 5.34, "resistivity_times_mean_free_path_along_best_axis_1e-16_ohm_m2": 15.7, "resistivity_times_mean_free_path_along_worst_axis_1e-16_ohm_m2": 19.5}, "structure": {"cell": {"a": 4.518, "c": 5.794}, "sites": [["Mg", "1a", 0, 0, 0], ["Ir", "1b", 0, 0, 0.5], ["Ga", "1c", 0.5, 0.5, 0], ["Ga", "4i", 0, 0.5, 0.2786]], "relaxed_in": "r²SCAN", "starting_structure": "a guess, made by putting other elements into a known structure and scaling its cell"}, "ground_state": {"method": "r²SCAN", "program": "dft", "energy_above_hull_meV_per_atom": 68, "magnetic_order": "none"}, "notes_on_the_results": {"notes": ["The plasma frequency is 5.34 eV in the ab plane and 4.41 along c, with a root mean square of 5.05. On their own k-mesh, these sums have 0.26 states per eV and atom at the Fermi level.", "The resistivity times λ is 15.7 × 10⁻¹⁶ Ω m² in the ab plane and 19.5 along c, with a harmonic mean of 16.8.", "The remaining notes are on the crystal's structure and ground state.", "The crystal's relaxation moved far from the starting structure."]}, "run_times": {"this_property": ["r²SCAN single point with band energies, 2 runs (7 atoms, 360 k-points): 13 s (bands at 75 k-points) and 14 s (bands at 168 k-points) on 4 vCPUs (AMD EPYC).", "r²SCAN single point with band energies, 3 runs (7 atoms, 360 k-points): from 7 s (bands at 396 k-points) to 12 s (bands at 320 k-points) on 16 vCPUs (AMD EPYC), summing to 29 s.", "BoltzTraP2, band interpolation and Boltzmann transport, 3 runs (7 atoms, 4 bands): from 8 s (75 irreducible k-points) to 9 s (168 irreducible k-points) on 4 vCPUs (AMD EPYC), summing to 25 s.", "Together these used 11 vCPU-minutes."]}}